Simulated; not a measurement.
{"formula": "MoRh6Zn5", "space_group": "Cmmm", "property": "Bader charges", "method": {"name": "r²SCAN, with Bader's analysis of the density", "program": "our DFT code", "known_error": "In our tests on over 100 crystals, our DFT code's and VASP's mean charges of an element differed by 0.01 e in the median, and by about 0.3 e at most, in perchlorates, where our DFT code's match a calculation with all the electrons."}, "notes": ["A Bader charge is not an oxidation state: in a salt it's usually smaller, and in an alloy it also counts how the atoms share the space.", "Our own script averages the atoms' charges, and gives any maximum of the density on a bond between two like atoms of a non-metal or metalloid to those atoms.", "Electrons between the atoms, as in an electride, count as an atom's unless the density has a maximum there."], "structure": {"cell": {"a": 4.263, "b": 12.733, "c": 6}, "sites": [["Mo", "2a", 0, 0, 0], ["Rh", "4l", 0, 0.5, 0.2501], ["Rh", "8n", 0, 0.1645, 0.2507], ["Zn", "2d", 0, 0, 0.5], ["Zn", "4i", 0, 0.3313, 0], ["Zn", "4j", 0, 0.3328, 0.5]], "relaxed_in": "r²SCAN", "starting_structure": "a guess, made by putting other elements into another crystal's structure, and relaxing or resizing it with learned potentials"}, "values": {"mean_charges_e": {"Mo": 1.06, "Rh": -0.54, "Zn": 0.44}, "mean_basin_volumes_Å3": {"Mo": 12.6, "Rh": 16.2, "Zn": 10.6}}, "ground_state": {"method": "r²SCAN", "program": "our DFT code", "energy_above_hull_meV_per_atom": 0, "magnetic_order": "none"}, "run_times": {"this_property": ["Our DFT code, r²SCAN single point with Bader charges (12 atoms, 540 k-points): 66 s on 4 vCPUs (AMD EPYC)."]}}